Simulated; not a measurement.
{"formula": "Fr2TlYF6", "space_group": "Fm-3m", "property": "Bader charges", "method": {"name": "r²SCAN, with Bader's analysis of the density", "program": "our DFT code", "known_error": "In our tests on over 100 crystals, our DFT code's and VASP's mean charges of an element differed by 0.01 e in the median, and by about 0.3 e at most, in perchlorates, where our DFT code's match a calculation with all the electrons."}, "notes": ["A Bader charge is not an oxidation state: in a salt it's usually smaller, and in an alloy it also counts how the atoms share the space.", "Our own script averages the atoms' charges, and gives any maximum of the density on a bond between two like atoms of a non-metal or metalloid to those atoms.", "The values leave out spin–orbit coupling.", "The remaining notes are on the crystal's structure and ground state.", "Nearly all the compounds of Fr from which the hull is built are copies of like elements' compounds, so a missing competing phase is likelier than usual.", "The gap of a halide in r²SCAN is typically 25 to 35% too narrow, by our tests.", "With spin–orbit coupling a gap in r²SCAN is usually too narrow, so it needn't be nearer the real one than the gap without."], "values": {"mean_charges_e": {"Fr": 0.93, "Tl": 0.87, "Y": 2.35, "F": -0.85}, "mean_basin_volumes_Å3": {"Fr": 41.6, "Tl": 27.7, "Y": 12.1, "F": 17.5}}, "structure": {"cell": {"a": 9.698}, "sites": [["Fr", "8c", 0.25, 0.25, 0.25], ["Tl", "4a", 0, 0, 0], ["Y", "4b", 0.5, 0.5, 0.5], ["F", "24e", 0.2765, 0, 0]], "relaxed_in": "r²SCAN", "starting_structure": "a guess, made by putting other elements into another crystal's structure, with its cell estimated from like compounds, by learned potentials and a fit to DFT's volumes"}, "ground_state": {"method": "r²SCAN", "program": "our DFT code", "energy_above_hull_meV_per_atom": 0, "magnetic_order": "none"}, "run_times": {"this_property": ["Our DFT code, r²SCAN single point with Bader charges (10 atoms, 6×6×6 k-mesh): 20 s on 4 vCPUs (Intel Xeon)."]}}